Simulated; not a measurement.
{"material": "Pbca HfO₂(010) on R-3c InBO₃(10-11)", "family": "junctions of semiconductors and insulators", "design": {"substrate": "InBO3", "film": "HfO2 Pbca", "fit": 1}, "method": "One abrupt interface between two stoichiometric slabs in vacuum, at 0 K, with the film strained to the substrate. Indices are on the axes of each space group's standard setting. Each crystal was relaxed beforehand in r²SCAN+rVV10 in VASP. The learned potential PET-MAD ranked its faces and endings, and with D3 chose the arrangement, and but for magnetic metals and some other magnets set the film's thinning and inner displacements and each slab's far face, which DFT holds as they are. r²SCAN+rVV10 in our DFT code (PAW, 480 eV, dipole correction) relaxed up to 6 Å on each side of the interface, and the same atoms of each slab alone, for up to three pairs of endings. The values are those of the pair with the highest work of separation less the cost of its two cuts, which is the potential's less what the bare slabs gain in DFT. Band edges are those of the unstrained bulk crystals in HSE06, plus any spin–orbit shift from r²SCAN in VASP, lined up by the atoms' potentials in each slab's middle, and followed to the interface along any field there.", "check_against_measurements": {"summary": "The valence offsets were compared with published measurements on 103 pairs, whatever face was measured, and the conduction offsets on 40, many of them derived from measured gaps. They were 0.91 and 0.93 eV off (root mean square). Half of the valence offsets were within 0.38 eV, but 19 missed by over 1 eV, and the worst by 3.9 eV. Sorted afterwards, those with a face that is said to be made neutral by a partly filled plane, or with a warning of a field, did no better than predicting no change, and those with a gap of over 6 eV were about 1.2 eV off. The work and the dipole are unchecked. About a fifth of the library was added after this comparison: most of its magnets, ordered alloys and semimetals, every crystal of over 24 atoms, and those with Pr, Nd or a noble gas.", "properties": {"valence offset": {"bar": "missed, with a mean error in a change of 0.92 eV, against a bar of 0.35 and 1.76 for predicting no change", "least_change_taken_as_resolved": "0.95 eV"}, "conduction offset": {"bar": "missed, with a mean error in a change of 0.70 eV, against a bar of 0.35 and 1.42 for predicting no change", "least_change_taken_as_resolved": "0.95 eV"}}}, "known_limit": "Our DFT code often warns that a k-mesh, which is shifted off Γ, lacks the crystal's symmetry. For 107 bulk crystals with that warning, the HSE06 gaps were within 0.1 eV of VASP's. Its effect on the slabs is untested.", "warnings": ["Nothing tests how far the two crystals would react in time, or whether this interface could be grown. Other faces, endings or oxygen contents can give very different values."], "caution": "Some of these results are doubtful; see the notes after them.", "substrate": {"formula": "InBO3", "space_group": "R-3c", "lattice_lengths_A": [4.84, 4.84, 15.442], "face": "(10-11)", "cells_in_the_ending": 2, "outer_planes_before_relaxing": "InO₂, B₂O₂ at 1.2 Å, In₂O₄ at 2.2 Å", "on_the_relaxed_bare_face": "each element's outermost atom lies at a depth of 0.0 Å for O, 0.4 Å for In and 1.0 Å for B", "hse06_gap_eV": 4.76, "r2scan_rvv10_gap_without_spin_orbit_coupling_eV": 3.6, "spin_orbit_coupling_included": true, "bare_ionisation_energy_eV": 8.01, "bare_electron_affinity_eV": 3.25}, "film": {"formula": "HfO2", "space_group": "Pbca", "lattice_lengths_A": [5.037, 9.968, 5.214], "face": "(010)", "cells_in_the_ending": 1, "outer_planes_before_relaxing": "O₂, Hf₂ at 0.9 Å, O₂ at 1.8 Å, O₂ at 2.3 Å", "on_the_relaxed_bare_face": "each element's outermost atom lies at a depth of 0.0 Å for O and 0.9 Å for Hf", "note": "The lattice lengths are the unstrained crystal's, and the bare levels the strained film's.", "hse06_gap_eV": 6.01, "r2scan_rvv10_gap_without_spin_orbit_coupling_eV": 4.88, "spin_orbit_coupling_included": true, "bare_ionisation_energy_eV": 8.35, "bare_electron_affinity_eV": 2.34}, "fit": "2 cells of HfO₂(010) on 2 of InBO₃(10-11), with [100] along [1-210], in 51.6 Å² and 186 atoms; the film is strained by +2.3% and −3.9% in the plane and +0.4% along its normal", "values": {"valence_offset_eV": 0.12, "conduction_offset_eV": 1.37, "work_of_separation_J_per_m2": 2.04, "shortest_distance_across_A": 2.01, "interface_dipole_eV": 0.45, "alignment": "between types I and II, as the two valence edges are nearly level"}, "standard_errors": {}, "definitions": {"valence_offset_eV": "The film's valence edge less the substrate's.", "conduction_offset_eV": "The film's conduction edge less the substrate's.", "work_of_separation_J_per_m2": "The energy to part the interface into two relaxed slabs, with the film still strained.", "shortest_distance_across_A": "The shortest distance between an atom of the substrate and one of the film.", "interface_dipole_eV": "How far joining raises the film's levels against the substrate's, from where a common vacuum level puts them."}, "search": ["the learned potential PET-MAD, with D3's dispersion, relaxed 32 placings, and has a work of separation of 2.00 J/m² for this one", "InBO₃(10-11) is made neutral by a partly filled outer plane, and ends, before relaxing and in 2 cells of its face, in InO₂, B₂O₂ at 1.2 Å, In₂O₄ at 2.2 Å", "HfO₂ ends, before relaxing and in one cell of its face, in O₂, Hf₂ at 0.9 Å, O₂ at 1.8 Å, O₂ at 2.3 Å"], "other_endings": [], "bonding": "shortest distance across 2.01 Å (O–In, the film's atom first); contacts within 1.17 times their covalent radii and 0.7 Å of both atoms' shortest: O–In 5.8 per nm² at 2.01–2.23 Å, Hf–O 7.7 per nm² at 2.12–2.34 Å", "structure": {"cell_A": [[4.84, 0.0, 0.0], [0.0, 10.667, 0.0], [0.0, 0.0, 51.2]], "symbols": "O O In B O B O O O In In O O B O B O O O In In O O B O B O O O In In O O B O B O O O In In O O B O B O O O In In O O B O B O O O In In O O B O B O O O In In O O B O B O O O In In O O B O B O In O O O O Hf Hf O O O O Hf Hf O O O O Hf Hf O O O O Hf Hf O O O O Hf Hf O O O O Hf Hf O O O O Hf Hf O O O O Hf Hf O O O O Hf Hf O O O O Hf Hf O O O O Hf Hf O O O O Hf Hf O O O O Hf Hf O O O O Hf Hf O O O O Hf Hf O O O O Hf Hf O O", "substrate_atoms": 90, "positions_from_the_learned_potential_A": [[3.03, 3.96, 6.51], [0.92, 1.25, 6.98], [4.8, 3.05, 6.97], [2.45, 4.6, 7.55], [1.05, 4.76, 7.52], [0.06, 0.3, 7.63], [3.63, 0.13, 7.26], [3.96, 2.39, 8.77], [1.67, 7.46, 8.51], [0.02, 6.3, 8.76], [2.38, 0.91, 8.69], [3.13, 5.03, 8.68], [0.65, 10.38, 8.75], [4.79, 2.64, 9.82], [1.32, 2.64, 9.66], [2.35, 7.86, 9.6], [3.74, 7.92, 9.58], [0.7, 5.42, 10.58], [3.13, 0.14, 10.57], [2.43, 4.18, 10.7], [4.83, 9.47, 10.64], [4.18, 2.99, 10.99], [1.72, 8.2, 10.81], [0.0, 5.76, 11.73], [3.47, 5.8, 11.68], [2.42, 0.43, 11.72], [1.05, 0.44, 11.68], [1.73, 3.34, 12.59], [4.15, 8.67, 12.59], [2.42, 7.37, 12.73], [4.84, 2.04, 12.73], [0.69, 6.08, 12.87], [3.11, 0.74, 12.87], [2.42, 3.65, 13.74], [3.8, 3.65, 13.74], [4.84, 8.98, 13.74], [1.38, 8.98, 13.74], [3.11, 6.55, 14.61], [0.69, 1.22, 14.61], [4.84, 5.26, 14.75], [2.42, 10.59, 14.75], [1.73, 3.96, 14.89], [4.15, 9.29, 14.89], [2.42, 6.86, 15.76], [1.04, 6.86, 15.76], [4.84, 1.53, 15.76], [3.46, 1.53, 15.76], [4.15, 4.43, 16.63], [1.73, 9.77, 16.63], [4.84, 8.47, 16.77], [2.42, 3.14, 16.77], [3.11, 7.18, 16.91], [0.69, 1.84, 16.91], [4.84, 4.75, 17.79], [1.38, 4.75, 17.79], [2.42, 10.08, 17.79], [3.8, 10.08, 17.79], [0.69, 7.65, 18.66], [3.11, 2.32, 18.66], [2.42, 6.35, 18.8], [4.84, 1.02, 18.8], [4.15, 5.06, 18.94], [1.73, 10.39, 18.94], [0.04, 7.93, 19.84], [3.51, 7.86, 19.91], [2.42, 2.58, 19.83], [1.05, 2.6, 19.82], [1.61, 5.51, 20.6], [4.23, 0.14, 20.62], [2.51, 9.59, 20.73], [4.77, 4.13, 20.83], [0.78, 8.31, 20.96], [3.1, 2.83, 21.0], [2.19, 5.82, 21.77], [3.5, 5.47, 22.12], [0.02, 0.49, 21.8], [1.41, 0.38, 21.85], [3.2, 8.76, 22.61], [0.85, 3.33, 22.71], [0.42, 8.12, 23.06], [2.44, 1.84, 23.01], [1.46, 6.33, 22.84], [4.21, 0.84, 22.91], [2.92, 8.94, 23.94], [1.69, 9.37, 24.37], [0.36, 3.55, 23.97], [3.88, 3.27, 24.35], [2.84, 5.31, 24.17], [3.91, 8.42, 24.74], [1.22, 4.13, 24.87], [4.16, 3.1, 44.69], [1.74, 4.31, 44.69], [3.43, 4.7, 43.74], [1.01, 2.71, 43.74], [2.27, 6.49, 42.91], [4.69, 6.25, 42.91], [2.34, 3.7, 42.31], [4.76, 3.71, 42.32], [1.11, 5.27, 41.47], [3.53, 7.47, 41.47], [0.56, 7.05, 40.55], [2.98, 5.69, 40.55], [2.99, 3.01, 39.68], [0.57, 4.4, 39.68], [3.53, 4.85, 38.76], [1.11, 2.56, 38.76], [4.71, 6.43, 37.85], [2.29, 6.31, 37.85], [4.73, 3.64, 37.37], [2.31, 3.76, 37.37], [1.06, 5.23, 36.46], [3.48, 7.51, 36.46], [1.6, 7.06, 35.54], [4.02, 5.68, 35.54], [4.02, 3.02, 34.68], [1.6, 4.39, 34.68], [3.48, 4.85, 33.76], [1.06, 2.56, 33.76], [2.31, 6.43, 32.85], [4.73, 6.31, 32.85], [2.29, 3.64, 32.37], [4.71, 3.77, 32.37], [1.11, 5.23, 31.45], [3.53, 7.51, 31.45], [0.6, 7.08, 30.57], [3.02, 5.66, 30.58], [2.98, 2.99, 29.68], [0.58, 4.38, 29.67], [3.51, 4.79, 28.8], [1.12, 2.53, 28.72], [4.7, 6.43, 27.96], [2.29, 6.34, 27.98], [4.69, 3.58, 27.36], [2.3, 3.78, 27.36], [1.01, 5.27, 26.64], [3.46, 7.48, 26.58], [1.81, 6.76, 25.52], [4.17, 5.81, 25.6], [4.16, 8.44, 44.69], [1.74, 9.64, 44.69], [3.43, 10.04, 43.74], [1.01, 8.04, 43.74], [2.27, 1.16, 42.91], [4.69, 0.91, 42.91], [2.34, 9.04, 42.31], [4.76, 9.04, 42.32], [1.11, 10.6, 41.47], [3.53, 2.14, 41.47], [0.56, 1.72, 40.55], [2.98, 0.36, 40.55], [2.99, 8.34, 39.68], [0.57, 9.73, 39.68], [3.53, 10.18, 38.76], [1.11, 7.9, 38.76], [4.71, 1.1, 37.85], [2.29, 0.98, 37.85], [4.73, 8.98, 37.37], [2.31, 9.1, 37.37], [1.06, 10.56, 36.46], [3.48, 2.18, 36.46], [1.6, 1.73, 35.54], [4.02, 0.35, 35.54], [4.02, 8.35, 34.68], [1.6, 9.73, 34.68], [3.48, 10.18, 33.76], [1.06, 7.9, 33.76], [2.31, 1.1, 32.85], [4.73, 0.98, 32.85], [2.29, 8.98, 32.37], [4.71, 9.1, 32.37], [1.11, 10.56, 31.45], [3.53, 2.18, 31.45], [0.56, 1.73, 30.53], [2.96, 0.37, 30.48], [3.01, 8.39, 29.68], [0.55, 9.74, 29.69], [3.56, 10.21, 28.67], [1.12, 7.96, 28.8], [4.77, 1.06, 27.83], [2.32, 1.03, 27.65], [4.75, 8.96, 27.36], [2.29, 9.11, 27.33], [1.12, 10.57, 26.17], [3.52, 2.08, 26.32], [1.89, 1.5, 25.12], [4.2, 0.41, 25.53]], "relaxed_positions_A": [[3.03, 3.96, 6.51], [0.92, 1.25, 6.98], [4.8, 3.05, 6.97], [2.45, 4.6, 7.55], [1.05, 4.76, 7.52], [0.06, 0.3, 7.63], [3.63, 0.13, 7.26], [3.96, 2.39, 8.77], [1.67, 7.46, 8.51], [0.02, 6.3, 8.76], [2.38, 0.91, 8.69], [3.13, 5.03, 8.68], [0.65, 10.38, 8.75], [4.79, 2.64, 9.82], [1.32, 2.64, 9.66], [2.35, 7.86, 9.6], [3.74, 7.92, 9.58], [0.7, 5.42, 10.58], [3.13, 0.14, 10.57], [2.43, 4.18, 10.7], [4.83, 9.47, 10.64], [4.18, 2.99, 10.99], [1.72, 8.2, 10.81], [0.0, 5.76, 11.73], [3.47, 5.8, 11.68], [2.42, 0.43, 11.72], [1.05, 0.44, 11.68], [1.73, 3.34, 12.59], [4.15, 8.67, 12.59], [2.42, 7.37, 12.73], [4.84, 2.04, 12.73], [0.69, 6.08, 12.87], [3.11, 0.74, 12.87], [2.42, 3.65, 13.74], [3.8, 3.65, 13.74], [4.84, 8.98, 13.74], [1.38, 8.98, 13.74], [3.11, 6.55, 14.61], [0.69, 1.22, 14.61], [4.84, 5.26, 14.75], [2.42, 10.59, 14.75], [1.73, 3.96, 14.89], [4.15, 9.29, 14.89], [2.42, 6.86, 15.76], [1.04, 6.86, 15.76], [4.84, 1.53, 15.76], [3.46, 1.53, 15.76], [4.15, 4.43, 16.63], [1.73, 9.77, 16.63], [4.84, 8.47, 16.77], [2.42, 3.14, 16.77], [3.11, 7.18, 16.91], [0.69, 1.84, 16.91], [4.84, 4.75, 17.79], [1.38, 4.75, 17.79], [2.42, 10.08, 17.79], [3.8, 10.08, 17.79], [0.69, 7.65, 18.66], [3.11, 2.32, 18.66], [2.42, 6.35, 18.8], [4.84, 1.02, 18.8], [4.15, 5.06, 18.94], [1.73, 10.39, 18.94], [0.04, 7.93, 19.84], [3.5, 7.87, 19.89], [2.42, 2.59, 19.83], [1.04, 2.6, 19.81], [1.61, 5.5, 20.58], [4.22, 0.14, 20.61], [2.5, 9.59, 20.75], [4.77, 4.13, 20.84], [0.77, 8.31, 20.96], [3.1, 2.84, 21.0], [2.2, 5.82, 21.76], [3.51, 5.48, 22.1], [0.02, 0.49, 21.8], [1.4, 0.4, 21.84], [3.21, 8.76, 22.6], [0.85, 3.34, 22.7], [0.41, 8.09, 23.09], [2.43, 1.84, 23.02], [1.47, 6.32, 22.82], [4.2, 0.84, 22.9], [2.9, 8.94, 23.94], [1.67, 9.38, 24.35], [0.35, 3.56, 23.96], [3.87, 3.28, 24.34], [2.83, 5.32, 24.16], [3.89, 8.41, 24.74], [1.2, 4.15, 24.85], [4.14, 3.11, 44.68], [1.72, 4.31, 44.68], [3.42, 4.71, 43.73], [1.0, 2.71, 43.73], [2.25, 6.5, 42.9], [4.67, 6.25, 42.9], [2.33, 3.71, 42.3], [4.75, 3.71, 42.3], [1.09, 5.27, 41.46], [3.51, 7.48, 41.46], [0.55, 7.06, 40.54], [2.97, 5.69, 40.54], [2.98, 3.01, 39.67], [0.56, 4.4, 39.67], [3.52, 4.85, 38.75], [1.1, 2.57, 38.75], [4.69, 6.44, 37.84], [2.27, 6.31, 37.84], [4.71, 3.65, 37.36], [2.29, 3.77, 37.36], [1.05, 5.23, 36.44], [3.47, 7.52, 36.45], [1.59, 7.06, 35.53], [4.01, 5.69, 35.53], [4.01, 3.02, 34.67], [1.59, 4.4, 34.67], [3.47, 4.85, 33.75], [1.05, 2.57, 33.75], [2.29, 6.43, 32.84], [4.71, 6.32, 32.84], [2.27, 3.65, 32.36], [4.69, 3.77, 32.36], [1.1, 5.23, 31.44], [3.52, 7.52, 31.44], [0.59, 7.08, 30.56], [3.01, 5.66, 30.56], [2.98, 2.99, 29.66], [0.58, 4.39, 29.64], [3.5, 4.8, 28.79], [1.11, 2.53, 28.72], [4.68, 6.43, 27.96], [2.27, 6.34, 27.97], [4.69, 3.57, 27.35], [2.29, 3.78, 27.34], [1.0, 5.27, 26.64], [3.44, 7.49, 26.59], [1.79, 6.77, 25.5], [4.13, 5.8, 25.62], [4.14, 8.44, 44.68], [1.72, 9.65, 44.68], [3.42, 10.04, 43.73], [1.0, 8.04, 43.73], [2.25, 1.17, 42.9], [4.67, 0.92, 42.9], [2.33, 9.04, 42.3], [4.75, 9.04, 42.3], [1.09, 10.61, 41.46], [3.51, 2.14, 41.46], [0.55, 1.72, 40.54], [2.97, 0.36, 40.54], [2.98, 8.35, 39.67], [0.56, 9.74, 39.67], [3.52, 10.18, 38.75], [1.1, 7.9, 38.75], [4.69, 1.1, 37.84], [2.27, 0.98, 37.84], [4.71, 8.98, 37.36], [2.29, 9.1, 37.36], [1.05, 10.57, 36.44], [3.47, 2.18, 36.45], [1.59, 1.73, 35.53], [4.01, 0.35, 35.53], [4.01, 8.35, 34.67], [1.59, 9.73, 34.67], [3.47, 10.18, 33.75], [1.05, 7.9, 33.75], [2.29, 1.1, 32.84], [4.71, 0.98, 32.84], [2.27, 8.98, 32.36], [4.69, 9.1, 32.36], [1.1, 10.57, 31.44], [3.52, 2.18, 31.44], [0.56, 1.74, 30.53], [2.96, 0.37, 30.47], [3.01, 8.38, 29.65], [0.55, 9.76, 29.67], [3.54, 10.22, 28.67], [1.1, 7.96, 28.8], [4.76, 1.06, 27.82], [2.3, 1.04, 27.65], [4.74, 8.96, 27.35], [2.28, 9.13, 27.31], [1.1, 10.58, 26.17], [3.51, 2.09, 26.32], [1.86, 1.53, 25.12], [4.18, 0.41, 25.52]], "largest_force_eV_per_A": 0.026}, "notes_on_the_results": {"warnings": ["InBO₃'s bare levels, and so the dipole, are those of its partly filled plane, and may be far from a real surface's. So may the line-up, where the crystals hardly bond.", "The joined cell has rearranged, moving an atom of O in InBO₃ by 1.3 Å, and another search could end elsewhere.", "Alone, the slab of InBO₃ has rearranged, moving an atom of O by 2.3 Å. Its bare levels are that slab's, and the work is measured against it."]}, "run_times": ["structure search with the learned potential PET-MAD and D3 (186 atoms): 589 s on 16 vCPUs (Intel Xeon).", "r²SCAN+rVV10 potentials and edges of a bulk crystal in our DFT code, 2 runs (10 to 24 atoms): 7 to 12 s each on 16 vCPUs (Intel Xeon).", "HSE06 band edges of a bulk crystal in our DFT code (10 atoms): 9 s on 16 vCPUs (Intel Xeon).", "HSE06 band edges of a bulk crystal in our DFT code (24 atoms): 25 s on 60 vCPUs (AMD EPYC).", "r²SCAN+rVV10 relaxation of a slab in our DFT code, 3 runs (90 to 186 atoms): 64 to 609 s each on 16 vCPUs (AMD EPYC, Intel Xeon).", "r²SCAN+rVV10 single point of a slab in our DFT code, 3 runs (90 to 186 atoms): 40 to 214 s each on 16 vCPUs (AMD EPYC, Intel Xeon)."]}